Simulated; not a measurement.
{"formula": "In4P6N12S", "space_group": "Cm", "property": "Seebeck coefficient against doping and temperature", "of": {"carriers": "holes"}, "method": {"name": "Boltzmann equation at a constant relaxation time, on r²SCAN's bands with spin–orbit coupling", "program": "The DFT code and BoltzTraP2 26.3.1", "known_error": "In our tests on 18 doped crystals with gaps under 1 eV in r²SCAN, it missed 76 measured coefficients by 24 μV/K in the median, and nine in ten by under 100."}, "notes": ["BoltzTraP2 interpolated the bands from 155 k-points that symmetry leaves distinct, and misses further points near the edges by about 1 meV.", "Each mass is that of one parabolic band with as many holes and the same conductivity or Seebeck coefficient. Those are of the holes alone, and count the undoped crystal's own among them.", "The values without an axis are for grains of all orientations side by side. In so low a symmetry the axes are the conductivity's principal ones, which are found anew at each doping and temperature.", "While one sign of carrier conducts, the coefficient depends on how the relaxation time changes with energy, and not on its length. The second set of values has scattering in proportion to the density of states, which in doped crystals missed measurements by more, nearly always falling short, and sometimes had the wrong sign.", "The highest power factor is sought among the dopings of 10¹⁷ to 10²¹ per cm³ that give the coefficient the carriers' own sign, and leave the Fermi level within 0.5 eV of the gap.", "Doping only moves the Fermi level in the static crystal's bands, which is crude at 10²¹ per cm³. Phonon drag and polarons are left out, and whether the crystal can be so doped or so heated isn't calculated."], "caution": "Some of these results are doubtful; see the notes after them.", "values": {"net_doping_per_cm3": [1e+18, 1e+19, 1e+20, 1e+21], "seebeck_coefficient_microvolt_per_K": {"300 K": [625, 427, 236, 78], "600 K": [702, 504, 307, 114], "900 K": [216, 511, 331, 128]}, "seebeck_coefficient_with_scattering_by_density_of_states_microvolt_per_K": {"300 K": [552, 355, 168, 37], "600 K": [646, 450, 255, 79], "900 K": [9, 461, 296, 103]}, "seebeck_coefficient_by_axis_microvolt_per_K": {"best conducting": {"300 K": [634, 437, 246, 85], "600 K": [710, 512, 314, 118], "900 K": [345, 524, 335, 131]}, "second": {"300 K": [613, 416, 224, 69], "600 K": [692, 494, 297, 108], "900 K": [196, 498, 325, 124]}, "third": {"300 K": [609, 412, 220, 60], "600 K": [684, 488, 291, 102], "900 K": [-140, 471, 320, 121]}}, "conductivity_over_relaxation_time_1e18_per_ohm_m_s": {"300 K": [0.015, 0.15, 1.5, 11], "600 K": [0.011, 0.11, 1.0, 8.3], "900 K": [0.019, 0.081, 0.78, 6.4]}, "conductivity_over_relaxation_time_by_axis_1e18_per_ohm_m_s": {"best conducting": {"300 K": [0.026, 0.26, 2.5, 21], "600 K": [0.02, 0.2, 1.9, 16], "900 K": [0.031, 0.15, 1.5, 12]}, "second": {"300 K": [0.013, 0.13, 1.3, 8.0], "600 K": [0.0086, 0.085, 0.83, 6.2], "900 K": [0.016, 0.063, 0.6, 4.8]}, "third": {"300 K": [0.0065, 0.064, 0.6, 3.7], "600 K": [0.004, 0.04, 0.38, 2.7], "900 K": [0.01, 0.029, 0.27, 2.1]}}, "undoped_seebeck_coefficient_microvolt_per_K": {"600 K": -103, "900 K": -73}, "undoped_seebeck_coefficient_with_scattering_by_density_of_states_microvolt_per_K": {"600 K": -446, "900 K": -246}, "undoped_seebeck_coefficient_by_axis_microvolt_per_K": {"best conducting": {"600 K": -31, "900 K": -8}, "second": {"600 K": 109, "900 K": 74}, "third": {"600 K": -516, "900 K": -396}}, "undoped_conductivity_over_relaxation_time_1e18_per_ohm_m_s": {"600 K": 0.00046, "900 K": 0.018}, "undoped_conductivity_over_relaxation_time_by_axis_1e18_per_ohm_m_s": {"best conducting": {"600 K": 0.00071, "900 K": 0.028}, "second": {"600 K": 0.00037, "900 K": 0.015}, "third": {"600 K": 0.00031, "900 K": 0.012}}, "undoped_carriers_of_each_sign_per_cm3": {"600 K": 1.9e+16, "900 K": 1e+18}, "fermi_level_below_the_valence_band_top_eV": {"300 K": [-0.12, -0.06, 0.0, 0.1], "600 K": [-0.31, -0.19, -0.07, 0.08], "900 K": [-0.48, -0.34, -0.16, 0.04]}, "conductivity_mass_in_electron_masses": {"300 K": [1.9, 1.9, 1.9, 2.6], "600 K": [2.6, 2.6, 2.7, 3.4], "900 K": [3.5, 3.5, 3.6, 4.4]}, "seebeck_mass_in_electron_masses": {"300 K": [2.8, 2.8, 2.8, 2.7], "600 K": [2.5, 2.5, 2.5, 2.1], "900 K": [2.1, 2.1, 2.0, 1.6]}, "highest_power_factor_over_relaxation_time_1e10_W_per_m_K2_s": {"300 K": 9.7, "600 K": 14, "900 K": 13}, "doping_at_that_power_factor_per_cm3": {"300 K": 3e+20, "600 K": 4e+20, "900 K": 5e+20}, "seebeck_coefficient_at_that_power_factor_microvolt_per_K": {"300 K": 154, "600 K": 188, "900 K": 197}, "gap_of_these_bands_eV": 0.99}, "structure": {"cell": {"a": 8.761, "b": 11.807, "c": 7.432, "beta": 126.12}, "sites": [["In", "2a", 0, 0, 0], ["In", "2a", 0.2302, 0, 0.534], ["In", "4b", 0.2799, 0.3238, 0.2581], ["P", "4b", 0.0848, 0.3749, 0.4992], ["P", "4b", 0.3357, 0.1283, -0.0034], ["P", "4b", 0.4539, 0.2558, 0.7496], ["N", "2a", 0.2679, 0, 0.9666], ["N", "2a", 0.5191, 0, 0.5138], ["N", "4b", 0.0229, 0.337, 0.249], ["N", "4b", 0.1683, 0.211, 0.9675], ["N", "4b", 0.3134, 0.3643, 0.6621], ["N", "4b", 0.379, 0.1533, 0.8181], ["N", "4b", 0.4609, 0.2173, 0.5388], ["S", "2a", 0.7154, 0, 0.0677]], "relaxed_in": "r²SCAN", "starting_structure": "a guess, made by putting other elements into another crystal's structure, and relaxing or resizing it with learned potentials"}, "ground_state": {"method": "r²SCAN", "program": "dft", "energy_above_hull_meV_per_atom": 80, "magnetic_order": "none"}, "notes_on_the_results": {"notes": ["The undoped crystal's own electrons and holes change the coefficient by 10 μV/K or more up to 10¹⁹ per cm³ at 900 K, and the second set's often at heavier doping and lower temperature too. Those values hang on the gap, and on giving electrons and holes the same relaxation time. r²SCAN usually makes a gap too narrow. HSE06 gives these bands a gap of 1.52 eV.", "The bands have a gap of 0.99 eV, against a gap of 0.99 eV without spin–orbit coupling.", "Within 0.3 eV of their top, the valence bands have maxima at a point near k = (0.45, 0.98, −0.18) (2 valleys). Here k is in the reciprocal axes of the conventional cell. Valleys with a barrier of under 15 meV between them count as one.", "The undoped values hang on the gap, and the coefficient above all on the assumption that electrons and holes have the same relaxation time. At 600 K they hold only for a perfect crystal, since a real one's defects can outnumber so few carriers. At 300 K the gap is too wide for the sums to give them.", "The remaining notes are on the crystal's structure and ground state.", "At its size, the gap in r²SCAN is typically 20 to 40% too narrow, by our tests, and can be under half the real one."]}, "run_times": {"this_property": ["r²SCAN+SOC single point with band energies, 2 runs (23 atoms, 3×3×3 k-mesh): 41 s (bands at 39 k-points) and 2.2 min (bands at 156 k-points) on 16 vCPUs (AMD EPYC).", "BoltzTraP2, band interpolation and Boltzmann transport (23 atoms, 8 bands, 155 irreducible k-points): 3 s on 4 vCPUs (AMD EPYC).", "BoltzTraP2, band interpolation and search for valleys (23 atoms, 8 bands, 155 irreducible k-points): 2 s on 4 vCPUs (AMD EPYC).", "Together these used 46 vCPU-minutes."]}}